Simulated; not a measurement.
{"formula": "Eu2Sn3O8", "space_group": "C2/m", "property": "magnetic ground state among collinear orders", "method": {"name": "r²SCAN", "program": "dft", "known_error": "On compounds whose moments are Eu's in our tests, it told rightly whether a magnet has a net moment or is an antiferromagnet in 40 of 65, gave a net moment to 25 of the 51 antiferromagnets, and gave moments to all 6 that have no magnetic order. Its competing phases and elements may have used any of our builds. Put on one zero, their energies agreed within 0.13 meV per atom in nine of ten, but about one magnetic run in fifty ended in another state."}, "notes": ["The moments are spins alone, and a site's is that within a sphere whose radius is about 0.4 of its atom's shortest bond.", "The values with spin–orbit coupling rest on a further run, with no atom moved and the spins started along c. All the others leave it out.", "r²SCAN can make the volume of a compound of divalent Eu 5% too small.", "r²SCAN can choose the wrong magnetic order in a metal."], "caution": "Some of these results are doubtful; see the notes after them.", "values": {"magnetic_order": "antiferromagnetic", "kind_of_order_is_decided_in_this_method": false, "net_moment_μB_per_formula_unit": 0.0, "site_moments_μB": {"Eu": [6.58, -6.58]}, "with_spin_orbit": {"sizes_of_spin_moments_μB": {"Eu": 6.54}}, "without_it_on_the_same_k_points": {"sizes_of_spin_moments_μB": {"Eu": 6.58}}, "list_of_orders": [{"order": "the ground state's order (spins opposed in none of the Eu–Eu pairs at 3.86 Å, all at 4.77 Å and all at 4.80 Å)", "energy_meV_per_magnetic_atom": -0.7}, {"order": "spins opposed in none of the Eu–Eu pairs at 3.86 Å, all at 4.77 Å and none at 4.80 Å", "energy_meV_per_magnetic_atom": -0.6}, {"order": "spins opposed in half of the Eu–Eu pairs at 3.86 Å, half at 4.77 Å and none at 4.80 Å", "energy_meV_per_magnetic_atom": -0.4}, {"order": "spins opposed in half of the Eu–Eu pairs at 3.86 Å, half at 4.77 Å and all at 4.80 Å", "energy_meV_per_magnetic_atom": -0.2}, {"order": "parallel spins", "energy_meV_per_magnetic_atom": 0}, {"order": "spins opposed in all of the Eu–Eu pairs at 3.86 Å, none at 4.77 Å and none at 4.80 Å", "energy_meV_per_magnetic_atom": 1.1}]}, "structure": {"cell": {"a": 11.752, "b": 6.478, "c": 5.416, "beta": 110.73}, "sites": [["Eu", "4i", 0.2818, 0, 0.8411], ["Sn", "2a", 0, 0, 0], ["Sn", "4h", 0, 0.261, 0.5], ["O", "4i", 0.0974, 0, 0.4102], ["O", "4i", 0.3934, 0, 0.5456], ["O", "8j", 0.1053, 0.2176, 0.8958]], "relaxed_in": "r²SCAN", "starting_structure": "a guess, made by putting other elements into another crystal's structure, and relaxing or resizing it with learned potentials"}, "ground_state": {"method": "r²SCAN", "program": "dft", "energy_above_hull_meV_per_atom": 68}, "notes_on_the_results": {"notes": ["By their coarse meshes of k-points, the list's energies can be several meV off.", "The magnetic order is undecided, since the lowest states are too close to rank with confidence. One of them has a net moment of 13.7 μB per formula unit, and the values are for another. Spins are parallel out to 3.86 Å, and opposed in all of the Eu–Eu pairs at 4.77 Å and in all at 4.80 Å.", "This is the lowest state found from 12 collinear starts. The list's distances and energies, per Eu, are from rougher runs with fewer k-points, on the structure relaxed from parallel spins. With the full k-points, and relaxed only where that promised a gain, this state lies 0.4 meV per Eu below parallel spins. Relaxing this order promised next to no gain, so its structure is the one to which the parallel start relaxed. The list leaves out further states, from +0.1 up.", "r²SCAN puts europium's filled 4f states too high, which often closes a gap. In that functional the crystal's electrons nearly fill whole bands, so the real one may well be a semiconductor.", "Spin–orbit coupling takes the ground state's density of states at the Fermi level from 0.46 to 0.79 per eV per atom. So large a change may come from a sharp peak, and is then unreliable."]}}